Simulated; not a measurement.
{"formula": "Ca3Pd4Sn4", "space_group": "I-43m", "property": "plasma frequency and Fermi velocity", "method": {"name": "r²SCAN", "program": "The DFT code and BoltzTraP2 26.3.1", "known_error": "In our tests on 28 metals, its plasma frequencies missed the measured ones by 13% in the median and were mostly too high, most of all in the magnets Fe and FeSn, at 1.7 and 2.6 times the measured."}, "notes": ["BoltzTraP2 interpolated the bands from 84 irreducible k-points. The sums over the Fermi surface are at 300 K, without spin–orbit coupling. The plasma frequency is Drude's, unscreened. All electrons are taken to have one mean free path λ, which isn't calculated. Correlations that make electrons heavier are left out."], "structure": {"cell": {"a": 8.104}, "sites": [["Ca", "6b", 0, 0.5, 0.5], ["Pd", "8c", 0.1318, 0.1318, 0.1318], ["Sn", "8c", 0.311, 0.311, 0.311]], "relaxed_in": "r²SCAN", "starting_structure": "a guess, made by putting other elements into a known structure and scaling its cell"}, "values": {"plasma_frequency_eV": 3.41, "rms_fermi_velocity_1e5_m_per_s": 4.6, "resistivity_times_mean_free_path_1e-16_ohm_m2": 20.8}, "ground_state": {"method": "r²SCAN", "program": "dft", "energy_above_hull_meV_per_atom": 113, "magnetic_order": "none"}, "notes_on_the_results": {"notes": ["On their own k-mesh, these sums have 0.51 states per eV and atom at the Fermi level."]}, "run_times": {"this_property": ["r²SCAN single point with band energies, 2 runs (11 atoms, 6×6×6 k-mesh): 18 s (bands at 20 k-points) and 25 s (bands at 47 k-points) on 4 vCPUs (AMD EPYC).", "r²SCAN single point with band energies, 3 runs (11 atoms, 6×6×6 k-mesh): from 14 s (bands at 84 k-points) to 50 s (bands at 320 k-points) on 16 vCPUs (AMD EPYC), summing to 1.8 min.", "BoltzTraP2, band interpolation and Boltzmann transport, 3 runs (11 atoms, 5 bands): from 3 s (20 irreducible k-points) to 4 s (84 irreducible k-points) on 4 vCPUs (AMD EPYC), summing to 10 s.", "Together these used 32 vCPU-minutes."]}}